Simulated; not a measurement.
{"material": "Fdd2 Y₃Ge₅(011) on I-42d MgGeAs₂(100)", "family": "metals on semiconductors and insulators", "design": {"substrate": "MgGeAs2", "film": "Y3Ge5", "fit": 1}, "method": "One abrupt interface between two stoichiometric slabs in vacuum, at 0 K, with the film strained to the substrate. Indices are on the axes of each space group's standard setting. Each crystal was relaxed beforehand in r²SCAN+rVV10 in VASP. The learned potential PET-MAD ranked its faces and endings, and with D3 chose the arrangement, and but for magnetic metals and some other magnets set the film's thinning and inner displacements and each slab's far face, which DFT holds as they are. r²SCAN+rVV10 in our DFT code (PAW, 480 eV, dipole correction) relaxed up to 6 Å on each side of the interface, and the same atoms of each slab alone, for up to three pairs of endings. The values are those of the pair with the highest work of separation less the cost of its two cuts, which is the potential's less what the bare slabs gain in DFT. Band edges are those of the unstrained bulk crystals in HSE06, plus any spin–orbit shift from r²SCAN in VASP, lined up by the atoms' potentials in each slab's middle, and followed to the interface along any field there.", "check_against_measurements": {"summary": "The barriers were compared with published measurements on 249 pairs, whatever face was measured and with a pair's two barriers related by its measured gap, and were 0.45 eV off for electrons and 0.53 for holes (root mean square), with the largest misses on wide gaps. Their differences between two substrates under one metal beat predicting none, though for electrons only narrowly without the gaps of over 5 eV, but those between two metals on one substrate didn't: they were 0.44 eV off against 0.38, though 70% of those measured at 0.2 eV or more had the right sign. The works were compared with those of 62 pairs, mostly from liquid drops on ceramics or glass and then raised by 28% (the median by which the solid metals' calculated surface energies exceed their liquids' measured surface tensions), and were 0.76 J/m² too high on average, most of all on nitrides, SiC and diamond, and their differences were worse than predicting none (1.04 against 0.54 J/m²). The dipole is unchecked. Where two metals' barriers were calculated to differ by 0.65 eV or more, the measured difference was typically a third of that, so a ranking of metals is the calculation's, and may not hold in real contacts. The 25 electron barriers that were calculated at 0.6 eV or less, with 1.5 eV or more for holes, were 0.5 eV too low on average. About a fifth of the library was added after this comparison: most of its magnets, ordered alloys and semimetals, every crystal of over 24 atoms, and those with Pr, Nd or a noble gas. Eleven electron barriers with those metals, seven of them Cr's, were then 0.77 eV off, or 0.43 without Cr on BN, which was 2.2 eV too low. Three more were stopped unfinished.", "properties": {"electron barrier": {"bar": "missed, with an error in a change of substrate of 0.63 eV, against a bar of 0.40 and 1.31 for predicting no change", "least_change_taken_as_resolved": "0.65 eV"}, "hole barrier": {"bar": "missed, with an error in a change of substrate of 0.80 eV, against a bar of 0.40 and 1.71 for predicting no change", "least_change_taken_as_resolved": "0.8 eV"}}, "failed": {"a barrier's change between two metals on one substrate": "an error of 0.44 eV, against a bar of 0.40 and 0.38 for predicting no change", "work of separation": "an error in a change of 1.04 J/m², against a bar of 0.45 and 0.54 for predicting no change"}}, "warnings": ["Nothing tests how far the two crystals would react in time, or whether this interface could be grown. Other faces, endings or oxygen contents can give very different values."], "caution": "Some of these results are doubtful; see the notes after them.", "substrate": {"formula": "MgGeAs2", "space_group": "I-42d", "lattice_lengths_A": [5.944, 5.944, 11.071], "face": "(100)", "cells_in_the_ending": 1, "outer_planes_before_relaxing": "MgGe, As₄ at 1.5 Å, Mg₂Ge₂ at 3.0 Å (the cut goes through a plane of Mg₂Ge₂, and leaves it partly filled, with MgGe)", "on_the_relaxed_bare_face": "each element's outermost atom lies at a depth of 0.0 Å for Ge, 1.2 Å for Mg and 1.4 Å for As", "hse06_gap_eV": 1.51, "r2scan_rvv10_gap_without_spin_orbit_coupling_eV": 1.25, "spin_orbit_coupling_included": true, "bare_ionisation_energy_eV": 4.68, "bare_electron_affinity_eV": 3.17}, "film": {"formula": "Y3Ge5", "space_group": "Fdd2", "lattice_lengths_A": [5.744, 17.311, 13.691], "face": "(011)", "cells_in_the_ending": 1, "outer_planes_before_relaxing": "Ge₂, Y₂ at 0.9 Å, Ge₂ at 1.4 Å, Ge₂ at 1.7 Å", "on_the_relaxed_bare_face": "each element's outermost atom lies at a depth of 0.0 Å for Ge and 1.0 Å for Y", "note": "The lattice lengths are the unstrained crystal's, and the bare levels the strained film's.", "bare_work_function_eV": 4.32}, "fit": "1 cell of Y₃Ge₅(011) on 1 of MgGeAs₂(100), with [100] along [010], in 65.8 Å² and 112 atoms; the film is strained by +3.5% and +0.3% in the plane and −0.9% along its normal", "values": {"electron_barrier_eV": 1.09, "hole_barrier_eV": 0.42, "work_of_separation_J_per_m2": 1.58, "shortest_distance_across_A": 2.46, "interface_dipole_eV": 0.06}, "standard_errors": {}, "definitions": {"electron_barrier_eV": "The substrate's conduction edge less the Fermi level.", "hole_barrier_eV": "The Fermi level less the substrate's valence edge.", "work_of_separation_J_per_m2": "The energy to part the interface into two relaxed slabs, with the film still strained.", "shortest_distance_across_A": "The shortest distance between an atom of the substrate and one of the film.", "interface_dipole_eV": "How far joining raises the film's levels against the substrate's, from where a common vacuum level puts them."}, "search": ["the learned potential PET-MAD, with D3's dispersion, relaxed 64 placings of 4 pairs of endings, and has a work of separation of 1.67 J/m² for this one", "MgGeAs₂ ends, before relaxing and in one cell of its face, in MgGe, As₄ at 1.5 Å, Mg₂Ge₂ at 3.0 Å (the cut goes through a plane of Mg₂Ge₂, and leaves it partly filled, with MgGe)", "Y₃Ge₅ ends, before relaxing and in one cell of its face, in Ge₂, Y₂ at 0.9 Å, Ge₂ at 1.4 Å, Ge₂ at 1.7 Å"], "other_endings": ["in the same DFT with Y₃Ge₅ ending in Y₂, Ge₂ at 0.5 Å, Ge₂ at 0.8 Å, Y₂ at 1.8 Å, which ranks 0.10 J/m² behind: electron barrier 1.13 eV, hole barrier 0.38 eV, dipole −1.27 eV and work of separation 1.45 J/m², with a bare work function of 3.03 eV for Y₃Ge₅ and Y–As nearest across (its joined cell's furthest atom, of Mg, moved 0.65 Å; less sure, for a rearranged bare slab)", "in the same DFT with MgGeAs₂ ending in As₂, Mg₂Ge₂ at 1.5 Å, As₄ at 3.0 Å (the cut goes through a plane of As₄, and leaves it partly filled, with As₂) and Y₃Ge₅ ending in Y₂, Ge₂ at 0.5 Å, Ge₂ at 0.8 Å, Y₂ at 1.8 Å, which ranks 0.26 J/m² behind: electron barrier 0.64 eV, hole barrier 0.88 eV, dipole −1.35 eV and work of separation 1.22 J/m², with a bare ionisation energy of 5.25 eV for MgGeAs₂, a bare work function of 3.03 eV for Y₃Ge₅ and Ge–As nearest across (its joined cell's furthest atom, of Mg, moved 0.53 Å)"], "bonding": "shortest distance across 2.46 Å (Ge–Ge, the film's atom first); contacts within 1.17 times their covalent radii and 0.7 Å of both atoms' shortest: Ge–Ge 1.5 per nm² at 2.46 Å, Ge–As 3.0 per nm² at 2.50 Å, Ge–Mg 3.0 per nm² at 2.73–2.83 Å, Y–Ge 1.5 per nm² at 2.85 Å, Y–As 4.6 per nm² at 2.88–3.03 Å", "structure": {"cell_A": [[5.944, 0.0, 0.0], [0.0, 11.071, 0.0], [0.0, 0.0, 53.76]], "symbols": "Mg Ge As As As As Mg Mg Ge Ge As As As As Mg Mg Ge Ge As As As As Mg Mg Ge Ge As As As As Mg Mg Ge Ge As As As As Mg Mg Ge Ge As As As As Mg Mg Ge Ge As As As As Mg Mg Ge Ge As As As As Mg Ge Y Y Ge Ge Ge Ge Y Y Ge Ge Ge Ge Y Y Ge Ge Y Y Ge Ge Ge Ge Y Y Ge Ge Ge Ge Y Y Ge Ge Y Y Ge Ge Ge Ge Y Y Ge Ge Ge Ge Y Y Ge Ge", "substrate_atoms": 64, "positions_from_the_learned_potential_A": [[0.3, 10.85, 9.22], [5.2, 6.56, 7.43], [5.16, 4.82, 9.03], [2.0, 1.57, 8.96], [0.97, 6.61, 9.2], [4.22, 9.34, 9.21], [3.05, 5.48, 10.53], [0.19, 2.73, 10.5], [2.98, 0.03, 10.54], [5.84, 8.23, 10.72], [1.45, 9.69, 11.92], [4.52, 6.86, 12.19], [4.36, 1.4, 12.05], [1.51, 4.16, 12.23], [5.94, 0.0, 13.59], [2.97, 8.3, 13.59], [5.94, 5.54, 13.59], [2.97, 2.77, 13.59], [4.46, 4.15, 14.93], [1.63, 1.38, 15.08], [1.34, 6.92, 15.08], [4.46, 9.69, 15.22], [2.97, 5.54, 16.56], [5.94, 2.77, 16.56], [2.97, 0.0, 16.56], [5.94, 8.3, 16.56], [1.49, 9.69, 17.9], [4.61, 6.92, 18.05], [4.31, 1.38, 18.05], [1.49, 4.15, 18.2], [5.94, 0.0, 19.53], [2.97, 8.3, 19.53], [5.94, 5.54, 19.53], [2.97, 2.77, 19.53], [4.46, 4.15, 20.87], [1.63, 1.38, 21.02], [1.34, 6.92, 21.02], [4.46, 9.69, 21.17], [2.97, 5.54, 22.51], [5.94, 2.77, 22.51], [2.97, 0.0, 22.51], [5.94, 8.3, 22.51], [1.49, 9.69, 23.85], [4.61, 6.92, 23.99], [4.31, 1.38, 23.99], [1.49, 4.15, 24.14], [5.94, 0.0, 25.48], [2.97, 8.3, 25.48], [5.94, 5.54, 25.48], [2.97, 2.77, 25.48], [4.49, 4.09, 26.87], [1.64, 1.39, 26.95], [1.33, 6.96, 26.97], [4.45, 9.67, 27.04], [3.0, 5.58, 28.43], [0.04, 2.64, 28.55], [2.95, 11.0, 28.36], [5.87, 8.32, 28.46], [1.31, 9.87, 29.76], [4.73, 6.82, 29.96], [4.14, 1.27, 30.01], [1.23, 4.44, 30.08], [2.89, 8.24, 31.02], [2.08, 2.28, 31.18], [1.21, 4.0, 46.33], [5.85, 9.54, 46.33], [4.14, 3.36, 46.15], [2.91, 8.89, 46.15], [1.23, 6.9, 46.02], [5.82, 1.36, 46.02], [4.2, 6.29, 45.03], [2.85, 0.75, 45.03], [4.18, 9.3, 43.95], [2.87, 3.76, 43.95], [0.99, 5.7, 43.75], [0.11, 0.17, 43.75], [1.37, 8.55, 43.18], [5.68, 3.01, 43.18], [4.66, 7.38, 42.35], [2.39, 1.84, 42.34], [4.26, 10.76, 41.34], [2.79, 5.23, 41.34], [1.29, 10.25, 40.73], [5.76, 4.72, 40.73], [4.27, 2.64, 40.55], [2.78, 8.18, 40.54], [1.21, 2.02, 39.66], [5.84, 7.56, 39.65], [1.3, 5.03, 38.68], [5.76, 10.56, 38.68], [3.9, 1.43, 38.36], [3.15, 6.97, 38.36], [4.34, 4.29, 37.89], [2.71, 9.82, 37.89], [1.65, 3.17, 37.0], [5.39, 8.7, 37.0], [1.31, 6.49, 36.01], [5.77, 0.97, 36.06], [4.25, 6.06, 35.44], [2.76, 0.52, 35.51], [1.36, 9.44, 35.26], [5.72, 3.95, 35.24], [4.27, 8.83, 34.26], [2.78, 3.26, 34.28], [4.25, 0.72, 33.51], [2.89, 6.18, 33.3], [1.13, 8.08, 33.19], [5.83, 2.64, 33.16], [1.31, 10.99, 32.61], [5.81, 5.54, 32.39], [4.52, 10.39, 31.53], [3.35, 4.37, 31.43]], "relaxed_positions_A": [[0.3, 10.85, 9.22], [5.2, 6.56, 7.43], [5.16, 4.82, 9.03], [2.0, 1.57, 8.96], [0.97, 6.61, 9.2], [4.22, 9.34, 9.21], [3.05, 5.48, 10.53], [0.19, 2.73, 10.5], [2.98, 0.03, 10.54], [5.84, 8.23, 10.72], [1.45, 9.69, 11.92], [4.52, 6.86, 12.19], [4.36, 1.4, 12.05], [1.51, 4.16, 12.23], [5.94, 0.0, 13.59], [2.97, 8.3, 13.59], [5.94, 5.54, 13.59], [2.97, 2.77, 13.59], [4.46, 4.15, 14.93], [1.63, 1.38, 15.08], [1.34, 6.92, 15.08], [4.46, 9.69, 15.22], [2.97, 5.54, 16.56], [5.94, 2.77, 16.56], [2.97, 0.0, 16.56], [5.94, 8.3, 16.56], [1.49, 9.69, 17.9], [4.61, 6.92, 18.05], [4.31, 1.38, 18.05], [1.49, 4.15, 18.2], [5.94, 0.0, 19.53], [2.97, 8.3, 19.53], [5.94, 5.54, 19.53], [2.97, 2.77, 19.53], [4.46, 4.15, 20.87], [1.63, 1.38, 21.02], [1.34, 6.92, 21.02], [4.46, 9.69, 21.17], [2.97, 5.54, 22.51], [5.94, 2.77, 22.51], [2.97, 0.0, 22.51], [5.94, 8.3, 22.51], [1.49, 9.69, 23.85], [4.61, 6.92, 23.99], [4.31, 1.38, 23.99], [1.49, 4.15, 24.14], [5.94, 0.0, 25.48], [2.97, 8.3, 25.48], [5.94, 5.54, 25.48], [2.97, 2.77, 25.48], [4.49, 4.1, 26.86], [1.63, 1.39, 26.95], [1.32, 6.97, 26.96], [4.45, 9.66, 27.03], [3.0, 5.6, 28.41], [0.06, 2.67, 28.55], [2.94, 11.0, 28.34], [5.86, 8.32, 28.46], [1.29, 9.89, 29.75], [4.73, 6.82, 29.96], [4.19, 1.24, 29.98], [1.31, 4.42, 30.1], [2.88, 8.26, 30.99], [2.17, 2.23, 31.19], [1.2, 4.0, 46.36], [5.84, 9.54, 46.36], [4.14, 3.36, 46.19], [2.9, 8.9, 46.19], [1.22, 6.9, 46.06], [5.82, 1.37, 46.06], [4.19, 6.29, 45.07], [2.84, 0.75, 45.06], [4.18, 9.3, 43.99], [2.86, 3.76, 43.98], [0.99, 5.71, 43.79], [0.11, 0.18, 43.79], [1.36, 8.55, 43.21], [5.68, 3.02, 43.22], [4.65, 7.38, 42.38], [2.38, 1.84, 42.38], [4.25, 10.77, 41.38], [2.78, 5.24, 41.38], [1.28, 10.26, 40.77], [5.75, 4.72, 40.77], [4.26, 2.65, 40.58], [2.77, 8.19, 40.58], [1.2, 2.03, 39.69], [5.83, 7.56, 39.69], [1.29, 5.03, 38.72], [5.75, 10.57, 38.71], [3.89, 1.43, 38.4], [3.14, 6.97, 38.4], [4.33, 4.29, 37.93], [2.71, 9.83, 37.93], [1.64, 3.18, 37.03], [5.39, 8.7, 37.03], [1.3, 6.51, 36.06], [5.76, 0.99, 36.09], [4.23, 6.11, 35.51], [2.75, 0.53, 35.55], [1.33, 9.47, 35.25], [5.74, 3.99, 35.3], [4.26, 8.87, 34.25], [2.79, 3.29, 34.33], [4.2, 0.78, 33.52], [2.93, 6.2, 33.35], [1.15, 8.05, 33.21], [5.86, 2.62, 33.26], [1.27, 10.98, 32.57], [5.85, 5.52, 32.37], [4.48, 10.4, 31.57], [3.36, 4.36, 31.51]], "largest_force_eV_per_A": 0.014}, "notes_on_the_results": {"known_limit": "Against measurements of liquid metals on crystals with a gap, this method's works of separation did worse than predicting no change. They are those of ideal, clean faces, and can be many times the measured ones, above all on diamond, SiC and nitrides. Our DFT code often warns that a k-mesh, which is shifted off Γ, lacks the crystal's symmetry. For 107 bulk crystals with that warning, the HSE06 gaps were within 0.1 eV of VASP's. Its effect on the slabs is untested. ", "warnings": ["MgGeAs₂'s bare levels, and so the dipole, are those of its partly filled plane, and may be far from a real surface's. So may the line-up, where the crystals hardly bond.", "Alone, the slab of MgGeAs₂ has rearranged, moving an atom of Ge by 1.5 Å. Its bare levels are that slab's, and the work is measured against it."]}, "run_times": ["structure search with the learned potential PET-MAD and D3 (112 atoms): 238 s on 16 vCPUs (Intel Xeon).", "r²SCAN+rVV10 potentials and edges of a bulk crystal in our DFT code (8 atoms): 6 s on 16 vCPUs (AMD EPYC).", "HSE06 band edges of a bulk crystal in our DFT code (8 atoms): 21 s on 16 vCPUs (AMD EPYC).", "r²SCAN+rVV10 relaxation of a slab in our DFT code, 7 runs (48 to 112 atoms): 77 to 435 s each on 16 vCPUs (AMD EPYC, Intel Xeon).", "r²SCAN+rVV10 single point of a slab in our DFT code, 3 runs (112 atoms): 267 to 299 s each on 60 vCPUs (Intel Xeon).", "r²SCAN+rVV10 single point of a slab in our DFT code, 4 runs (48 to 64 atoms): 54 to 136 s each on 16 vCPUs (AMD EPYC, Intel Xeon)."]}